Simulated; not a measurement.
{"material": "Pm-3m RuAl(100) on Fm-3m CrN(100)", "family": "metals on semiconductors and insulators", "design": {"substrate": "CrN", "film": "RuAl", "fit": 1}, "method": "One abrupt interface between two stoichiometric slabs in vacuum, at 0 K, with the film strained to the substrate. Indices are on the axes of each space group's standard setting. Each crystal was relaxed beforehand in r²SCAN+rVV10 in VASP. The learned potential PET-MAD ranked its faces and endings, and with D3 chose the arrangement, and but for magnetic metals and some other magnets set the film's thinning and inner displacements and each slab's far face, which DFT holds as they are. r²SCAN+rVV10 in our DFT code (PAW, 480 eV, dipole correction) relaxed up to 6 Å on each side of the interface, and the same atoms of each slab alone, for up to three pairs of endings. The values are those of the pair with the highest work of separation less the cost of its two cuts, which is the potential's less what the bare slabs gain in DFT. Band edges are those of the unstrained bulk crystals in HSE06, plus any spin–orbit shift from r²SCAN in VASP, lined up by the atoms' potentials in each slab's middle, and followed to the interface along any field there.", "check_against_measurements": {"summary": "The barriers were compared with published measurements on 249 pairs, whatever face was measured and with a pair's two barriers related by its measured gap, and were 0.45 eV off for electrons and 0.53 for holes (root mean square), with the largest misses on wide gaps. Their differences between two substrates under one metal beat predicting none, though for electrons only narrowly without the gaps of over 5 eV, but those between two metals on one substrate didn't: they were 0.44 eV off against 0.38, though 70% of those measured at 0.2 eV or more had the right sign. The works were compared with those of 62 pairs, mostly from liquid drops on ceramics or glass and then raised by 28% (the median by which the solid metals' calculated surface energies exceed their liquids' measured surface tensions), and were 0.76 J/m² too high on average, most of all on nitrides, SiC and diamond, and their differences were worse than predicting none (1.04 against 0.54 J/m²). The dipole is unchecked. Where two metals' barriers were calculated to differ by 0.65 eV or more, the measured difference was typically a third of that, so a ranking of metals is the calculation's, and may not hold in real contacts. The 25 electron barriers that were calculated at 0.6 eV or less, with 1.5 eV or more for holes, were 0.5 eV too low on average. About a fifth of the library was added after this comparison: most of its magnets, ordered alloys and semimetals, every crystal of over 24 atoms, and those with Pr, Nd or a noble gas. Eleven electron barriers with those metals, seven of them Cr's, were then 0.77 eV off, or 0.43 without Cr on BN, which was 2.2 eV too low. Three more were stopped unfinished.", "properties": {"electron barrier": {"bar": "missed, with an error in a change of substrate of 0.63 eV, against a bar of 0.40 and 1.31 for predicting no change", "least_change_taken_as_resolved": "0.65 eV"}, "hole barrier": {"bar": "missed, with an error in a change of substrate of 0.80 eV, against a bar of 0.40 and 1.71 for predicting no change", "least_change_taken_as_resolved": "0.8 eV"}}, "failed": {"a barrier's change between two metals on one substrate": "an error of 0.44 eV, against a bar of 0.40 and 0.38 for predicting no change", "work of separation": "an error in a change of 1.04 J/m², against a bar of 0.45 and 0.54 for predicting no change"}}, "known_limit": "Against measurements of liquid metals on crystals with a gap, this method's works of separation did worse than predicting no change. They are those of ideal, clean faces, and can be many times the measured ones, above all on diamond, SiC and nitrides. Our DFT code often warns that a k-mesh, which is shifted off Γ, lacks the crystal's symmetry. For 107 bulk crystals with that warning, the HSE06 gaps were within 0.1 eV of VASP's. Its effect on the slabs is untested.", "warnings": ["Real CrN has another antiferromagnetic order than this one.", "HSE06 can miss a magnet's gap by over 1 eV. It makes those of iron(III)'s and chromium(III)'s oxides too wide, and those of manganese(II)'s compounds too narrow.", "Nothing tests how far the two crystals would react in time, or whether this interface could be grown. Other faces, endings or oxygen contents can give very different values."], "caution": "Some of these results are doubtful; see the notes after them.", "substrate": {"formula": "CrN", "space_group": "Fm-3m", "lattice_lengths_A": [4.15, 4.15, 4.15], "face": "(100)", "cells_in_the_ending": 1, "outer_planes_before_relaxing": "Cr₂N₂, Cr₂N₂ at 2.1 Å", "on_the_relaxed_bare_face": "each element's outermost atom lies at a depth of 0.0 Å for N and 0.1 Å for Cr", "space_group_note": "The group is that without the spins. The cell was relaxed in a magnetic order of lower symmetry.", "hse06_gap_eV": 1.62, "r2scan_rvv10_gap_without_spin_orbit_coupling_eV": 0.29, "spin_orbit_coupling_included": false, "bare_ionisation_energy_eV": 4.9, "bare_electron_affinity_eV": 3.29}, "film": {"formula": "RuAl", "space_group": "Pm-3m", "lattice_lengths_A": [2.979, 2.979, 2.979], "face": "(100)", "cells_in_the_ending": 1, "outer_planes_before_relaxing": "Ru, Al at 1.5 Å, Ru at 3.0 Å", "on_the_relaxed_bare_face": "each element's outermost atom lies at a depth of 0.0 Å for Ru and 1.4 Å for Al", "note": "The lattice lengths are the unstrained crystal's, and the bare levels the strained film's.", "bare_work_function_eV": 4.3}, "fit": "2 cells of RuAl(100) on 1 of CrN(100), with [010] along [011], in 17.2 Å² and 60 atoms; the film is strained by +0.2% and −3.2% in the plane and +1.7% along its normal", "values": {"electron_barrier_eV": 0.32, "hole_barrier_eV": 1.3, "work_of_separation_J_per_m2": 4.57, "shortest_distance_across_A": 2.02, "interface_dipole_eV": 0.7}, "standard_errors": {"electron_barrier_eV": 0.2, "hole_barrier_eV": 0.2, "interface_dipole_eV": 0.2}, "definitions": {"electron_barrier_eV": "The substrate's conduction edge less the Fermi level.", "hole_barrier_eV": "The Fermi level less the substrate's valence edge.", "work_of_separation_J_per_m2": "The energy to part the interface into two relaxed slabs, with the film still strained.", "shortest_distance_across_A": "The shortest distance between an atom of the substrate and one of the film.", "interface_dipole_eV": "How far joining raises the film's levels against the substrate's, from where a common vacuum level puts them.", "standard_errors": "Rough allowances for tied endings, a field in a slab, charge in r²SCAN's bands or a semimetal's gap on the k-mesh. They aren't statistical, and leave out the method's own error."}, "search": ["the learned potential PET-MAD, with D3's dispersion, relaxed 32 placings of 2 pairs of endings, and has a work of separation of 3.91 J/m² for this one", "CrN ends, before relaxing and in one cell of its face, in Cr₂N₂, Cr₂N₂ at 2.1 Å", "RuAl ends, before relaxing and in one cell of its face, in Ru, Al at 1.5 Å, Ru at 3.0 Å", "the potential has no spin, and was given Al in place of Cr", "in the search, magnetic CrN kept its bulk's structure throughout"], "other_endings": ["in the same DFT with RuAl ending in Al, Ru at 1.5 Å, Al at 3.0 Å, which ranks 0.74 J/m² behind: electron barrier 0.30 eV, hole barrier 1.31 eV, dipole −0.47 eV and work of separation 3.86 J/m², with a bare work function of 3.13 eV for RuAl and Al–N nearest across (its joined cell's furthest atom, of Al, moved 0.17 Å; less sure, for charge in r²SCAN's own bands and states deep in a bare slab's gap)"], "bonding": "shortest distance across 2.02 Å (Ru–N, the film's atom first); contacts within 1.17 times their covalent radii and 0.7 Å of both atoms' shortest: Ru–N 11.6 per nm² at 2.02–2.03 Å", "magnetism": ["bulk CrN is antiferromagnetic, with 2.8 µB on Cr, which came lowest from 3 collinear starts in VASP's r²SCAN before it was relaxed, by 23 meV for each magnetic atom; longer and non-collinear orders weren't tried, and the real crystal's may differ", "in our DFT code's spheres, which differ from VASP's, its magnetic atoms nearest the interface have 2.2 to 2.3 µB on Cr, against 2.3 µB on Cr at the bare face; inside the slab they have 2.4 µB on Cr", "CrN's cells are counted as magnetic ones, and its slab's moments needn't cancel", "with spins started as in the bulk, the joined cell has 1.3 µB, and its parts 0.0"], "moments_of_the_structures_atoms_bohr_magnetons": [2.42, -0.0, -2.42, 0.0, 2.35, 0.04, -2.35, -0.04, 2.37, -0.0, -2.37, 0.0, 2.36, -0.0, -2.36, 0.0, 2.36, 0.0, -2.36, -0.0, 2.37, 0.0, -2.37, -0.0, 2.37, -0.0, -2.37, 0.0, 2.36, -0.0, -2.36, 0.0, 2.36, -0.0, -2.36, 0.01, 2.34, -0.01, -2.32, 0.02, 2.3, 0.05, -2.21, 0.04, -0.0, -0.01, 0.0, -0.04, -0.0, 0.05, -0.0, 0.4, -0.0, -0.01, -0.0, -0.03, 0.0, 0.06, -0.01, 0.4], "structure": {"cell_A": [[2.985, 0.0, 0.0], [0.0, 5.765, 0.0], [0.0, 0.0, 48.0]], "symbols": "Cr N Cr N Cr N Cr N Cr N Cr N Cr N Cr N Cr N Cr N Cr N Cr N Cr N Cr N Cr N Cr N Cr N Cr N Cr N Cr N Cr N Cr N Al Ru Al Ru Al Ru Al Ru Al Ru Al Ru Al Ru Al Ru", "substrate_atoms": 44, "positions_from_the_learned_potential_A": [[2.99, 1.84, 7.42], [1.49, 3.28, 7.42], [2.99, 4.72, 7.42], [1.49, 0.4, 7.42], [1.49, 3.38, 9.49], [2.99, 4.83, 9.49], [1.49, 0.5, 9.49], [2.99, 1.94, 9.49], [2.99, 4.93, 11.56], [1.49, 0.61, 11.56], [2.99, 2.05, 11.56], [1.49, 3.49, 11.56], [1.49, 0.71, 13.64], [2.99, 2.15, 13.64], [1.49, 3.59, 13.64], [2.99, 5.03, 13.64], [2.99, 2.26, 15.71], [1.49, 3.7, 15.71], [2.99, 5.14, 15.71], [1.49, 0.82, 15.71], [1.49, 3.8, 17.78], [2.99, 5.24, 17.78], [1.49, 0.92, 17.78], [2.99, 2.36, 17.78], [2.99, 5.35, 19.85], [1.49, 1.02, 19.85], [2.99, 2.47, 19.85], [1.49, 3.91, 19.85], [1.49, 1.13, 21.93], [2.99, 2.57, 21.93], [1.49, 4.01, 21.93], [2.99, 5.45, 21.93], [2.99, 2.67, 24.0], [1.49, 4.12, 24.0], [2.99, 5.56, 24.0], [1.49, 1.23, 24.0], [1.49, 4.22, 26.07], [2.99, 5.66, 26.07], [1.49, 1.34, 26.07], [2.99, 2.78, 26.07], [0.0, 0.0, 28.14], [1.49, 1.44, 28.14], [0.0, 2.88, 28.14], [1.49, 4.32, 28.14], [0.01, 2.85, 40.58], [1.5, 4.29, 39.27], [0.01, 2.84, 37.72], [1.5, 4.29, 36.25], [0.01, 2.84, 34.75], [1.5, 4.29, 33.24], [0.01, 2.85, 31.73], [1.5, 4.29, 30.25], [0.01, 5.73, 40.58], [1.5, 1.4, 39.27], [0.01, 5.73, 37.72], [1.5, 1.4, 36.25], [0.01, 5.73, 34.75], [1.5, 1.4, 33.24], [0.01, 5.73, 31.73], [1.5, 1.4, 30.24]], "relaxed_positions_A": [[2.99, 1.84, 7.42], [1.49, 3.28, 7.42], [2.99, 4.72, 7.42], [1.49, 0.4, 7.42], [1.49, 3.38, 9.49], [2.99, 4.83, 9.49], [1.49, 0.5, 9.49], [2.99, 1.94, 9.49], [2.99, 4.93, 11.56], [1.49, 0.61, 11.56], [2.99, 2.05, 11.56], [1.49, 3.49, 11.56], [1.49, 0.71, 13.64], [2.99, 2.15, 13.64], [1.49, 3.59, 13.64], [2.99, 5.03, 13.64], [2.99, 2.26, 15.71], [1.49, 3.7, 15.71], [2.99, 5.14, 15.71], [1.49, 0.82, 15.71], [1.49, 3.8, 17.78], [2.99, 5.24, 17.78], [1.49, 0.92, 17.78], [2.99, 2.36, 17.78], [2.99, 5.35, 19.85], [1.49, 1.02, 19.85], [2.99, 2.47, 19.85], [1.49, 3.91, 19.85], [1.49, 1.13, 21.93], [2.99, 2.57, 21.93], [1.49, 4.01, 21.93], [2.99, 5.45, 21.93], [2.99, 2.67, 23.99], [1.49, 4.11, 24.0], [2.99, 5.56, 23.99], [1.49, 1.23, 24.0], [1.49, 4.21, 26.04], [2.99, 5.66, 26.08], [1.49, 1.33, 26.06], [2.99, 2.78, 26.1], [0.0, -0.03, 28.11], [1.5, 1.45, 28.1], [0.0, 2.86, 28.19], [1.5, 4.31, 28.11], [0.01, 2.86, 40.54], [1.5, 4.3, 39.23], [0.01, 2.86, 37.68], [1.5, 4.3, 36.2], [0.01, 2.86, 34.7], [1.5, 4.29, 33.15], [0.01, 2.86, 31.62], [1.5, 4.32, 30.14], [0.01, 5.75, 40.54], [1.5, 1.42, 39.23], [0.01, 5.74, 37.68], [1.5, 1.42, 36.2], [0.01, 5.74, 34.68], [1.5, 1.44, 33.15], [0.01, 5.75, 31.7], [1.5, 1.41, 30.13]], "largest_force_eV_per_A": 0.059}, "notes_on_the_results": {"warnings": ["Alone, the slab of CrN has states deep in its gap, as a face that isn't fully reconstructed does. Its bare levels, the dipole and the work may therefore be far from a real surface's, and so may the line-up where the crystals hardly bond.", "The Fermi level has reached r²SCAN's own conduction band, whose carriers hold it back, so the barriers are less sure. The edges are read just behind the relaxed atoms."]}, "run_times": ["structure search with the learned potential PET-MAD and D3 (60 atoms): 104 s on 16 vCPUs (AMD EPYC).", "r²SCAN+rVV10 potentials and edges of a bulk crystal in our DFT code (4 atoms): 5 s on 16 vCPUs (AMD EPYC).", "HSE06 band edges of a bulk crystal in our DFT code (4 atoms): 26 s on 16 vCPUs (Intel Xeon).", "r²SCAN+rVV10 relaxation of a slab in our DFT code, 5 runs (16 to 60 atoms): 24 to 606 s each on 16 vCPUs (AMD EPYC, Intel Xeon).", "r²SCAN+rVV10 single point of a slab in our DFT code, 5 runs (16 to 60 atoms): 10 to 433 s each on 16 vCPUs (AMD EPYC)."]}